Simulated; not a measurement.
{"formula": "Mg3Pt2Si2", "space_group": "Pbcm", "property": "orbital make-up of the electronic states", "method": {"name": "r²SCAN, with Löwdin's projections of the states", "program": "our DFT code", "known_error": "In our tests on 61 crystals, our DFT code and VASP agreed within 0.05 eV on a centre and 1 point on a share nine times in ten, but another choice of orbitals often changes a share by 10 to 60% of itself, and typically moves a centre by 0.1 eV, or by 0.3 for an early metal's d and 0.7 for a metal's p."}, "notes": ["Our DFT code projects the states on free atoms' orbitals, made orthogonal by Löwdin's method, and our own script averages over energy, so counts and shares are approximate.", "A shell's centre is the mean energy of the middle 80% of its filled states, over all its element's atoms, and its marks are the means around their 10% and 90% points. Its count includes its share of the bonds, so a formally empty shell has one too.", "Energies are from the Fermi level, and states are counted down to −12 eV, or −17 for Si 3p. A shell may have gaps between its marks, so its centre is a mean and needn't be a level. Weight in a distant band can pull a mark far out, and the centre too.", "Densities of states are of both spins, and are converged to about 5%, except beside narrow peaks and in dips. Those at the Fermi level are averaged over about 0.1 eV, so beside a steep edge they take in its tail.", "These states are calculated without spin–orbit coupling, which would split Pt 5d."], "caution": "Some of these results are doubtful; see the notes after them.", "values": {"filled_shells": {"Pt 5d": {"electrons_per_atom": 9.2, "centre_eV": -4.65, "lower_mark_eV": -6.5, "upper_mark_eV": -2.9}, "Si 3p": {"electrons_per_atom": 3.5, "centre_eV": -3.96, "lower_mark_eV": -6.9, "upper_mark_eV": -1.1}}, "states_at_the_fermi_level_per_eV_per_atom": 0.25, "mean_states_per_eV_per_atom_in_ranges_from_the_fermi_level": {"−1.5 to 0 eV": 0.25, "−0.3 to 0 eV": 0.23, "0 to 0.3 eV": 0.24, "0 to 1.5 eV": 0.33}, "shares_at_the_fermi_level_percent": {"Si 3p": 36, "Pt 5d": 15, "the rest": 48}, "states_at_the_fermi_level_per_eV_per_atom_of_its_element": {"Pt 5d": 0.13, "Si 3p": 0.31}}, "structure": {"cell": {"a": 5.261, "b": 7.383, "c": 12.557}, "sites": [["Mg", "4d", 0.1286, 0.2359, 0.25], ["Mg", "8e", 0.3641, 0.6153, 0.6016], ["Pt", "8e", 0.1515, 0.5312, 0.0928], ["Si", "4c", 0.115, 0.25, 0], ["Si", "4d", 0.3835, 0.5907, 0.25]], "relaxed_in": "r²SCAN", "starting_structure": "a guess, made by putting other elements into another crystal's structure, and relaxing or resizing it with learned potentials"}, "ground_state": {"method": "r²SCAN", "program": "our DFT code", "energy_above_hull_meV_per_atom": 0, "magnetic_order": "none"}, "notes_on_the_results": {"notes": ["Within 1.5 eV of the Fermi level the density of states, per eV and atom and averaged over about 0.1 eV, is highest (0.44) at the lower end of that range. Within 1.5 eV of the Fermi level it is lowest (0.19) at −0.75 eV.", "The rest of the states lies in shells that aren't named, such as most elements' outer s, or in no orbital, as between the atoms. At the Fermi level it is so large that the named shells are a poor description. Most metals' empty p shells aren't projected on, so their neighbours' counts and shares take in part of that weight."]}, "run_times": {"this_property": ["Our DFT code, r²SCAN single point with density of states (28 atoms, 105 k-points, 702-point k-mesh for the density of states): 80 s on 16 vCPUs (Intel Xeon)."]}}